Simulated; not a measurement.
{"title": "A molecule breaks one of a surface atom's bonds (the etchant: HCl; the proton's relay: none; the surface: Ge(111), with one Cl on each top Ge atom; the site: 1; the bond: to *Ge (a back bond); the atom's end groups: Cl₃; the atom's bonds to the solid: 1; the earlier steps: 2 × Cl₂)", "sort": "a molecule breaks one of a surface atom's bonds", "series": [{"series": "A molecule breaks one of a surface atom's bonds (the proton's relay: none; the surface: Ge(111), with one Cl on each top Ge atom; the site: 1; the bond: to *Ge (a back bond); the atom's end groups: Cl₃; the atom's bonds to the solid: 1; the earlier steps: 2 × Cl₂)", "what_changes": "the etchant", "here": "HCl"}, {"series": "A molecule breaks one of a surface atom's bonds (the etchant: HCl; the proton's relay: none; the atom's end groups: Cl₃; the atom's bonds to the solid: 1; the earlier steps: 2 × Cl₂; the kind of bond: one to the solid)", "what_changes": "the surface and its site", "here": "Ge(111), with one Cl on each top Ge atom; site 1; (*Ge)GeCl₃; bond to *Ge (a back bond)"}, {"series": "A molecule breaks one of a surface atom's bonds (the etchant: HCl; the proton's relay: none; the surface: Ge(111), with one Cl on each top Ge atom; the site: 1; the atom's end groups at first: Cl; the kind of bond: one to the solid; the earlier steps' gas: Cl₂)", "what_changes": "the number of earlier steps on that atom", "here": "2, (*Ge)GeCl₃, bond to *Ge (a back bond)"}, {"series": "A molecule breaks one of a surface atom's bonds (the etchant: HX; the proton's relay: none; the surface: Ge(111), with one X on each top Ge atom; the site: 1; the bond: to *Ge (a back bond); the atom's end groups: X₃; the atom's bonds to the solid: 1; the earlier steps: 2 × X₂)", "what_changes": "the halogen X", "here": "Cl"}], "method": "The structures were to be converged with r²SCAN+rVV10 on a slab, in the DFT code, after any search for them with a learned potential.", "no_result": "The step wasn't searched, since the product of the earlier step (*Ge)₃GeCl + Cl₂(g) → (*Ge)₂GeCl₂ + *GeCl rearranged as it relaxed. ", "run_times": ["search for the lowest product with the learned potential PET-MAD and D3(BJ), 2 runs (74 atoms): 230 to 250 s each on 16 vCPUs (AMD EPYC).", "r²SCAN+rVV10 relaxation, with the learned potential PET-MAD choosing the steps, 3 runs (72 to 74 atoms): 84 to 90 s each on 16 vCPUs (AMD EPYC, Intel Xeon).", "r²SCAN+rVV10 single point, with a search for lower electronic states, 3 runs (72 to 74 atoms): 91 to 204 s each on 16 vCPUs (AMD EPYC, Intel Xeon).", "r²SCAN+rVV10 relaxation of a molecule in the DFT code, with the learned potential PET-MAD choosing the steps (2 atoms): 10 s on 8 vCPUs (AMD EPYC).", "r²SCAN+rVV10 single point of a molecule in the DFT code, with a search for lower electronic states (2 atoms): 13 s on 8 vCPUs (AMD EPYC)."]}